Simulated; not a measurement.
{"formula": "Cs2Gd7SiCl18", "space_group": "R-3", "property": "magnetic ground state among collinear orders", "method": {"name": "r²SCAN+rVV10", "program": "dft", "known_error": "On compounds whose moments are Gd's in our tests, it told rightly whether a magnet has a net moment or is an antiferromagnet in 74 of 88, and gave a net moment to 14 of the 68 antiferromagnets. Its competing phases and elements may have used any of our builds. Put on one zero, their energies agreed within 0.13 meV per atom in nine of ten, but about one magnetic run in fifty ended in another state."}, "notes": ["The moments are spins alone, and a site's is that within a sphere whose radius is about 0.4 of its atom's shortest bond.", "A label such as Gd1 counts that element's sites, in the structure's order."], "caution": "Some of these results are doubtful; see the notes after them.", "structure": {"cell": {"a": 10.009, "c": 28.062}, "sites": [["Cs", "6c", 0, 0, 0.279], ["Gd", "3a", 0, 0, 0], ["Gd", "18f", 0.0695, 0.2582, 0.5568], ["Si", "3b", 0, 0, 0.5], ["Cl", "18f", 0.0379, 0.2323, 0.1714], ["Cl", "18f", 0.0732, 0.2467, 0.9456], ["Cl", "18f", 0.062, 0.2396, 0.3869]], "relaxed_in": "r²SCAN+rVV10", "starting_structure": "a guess, made by putting other elements into another crystal's structure, and relaxing or resizing it with learned potentials"}, "values": {"magnetic_order": "ferrimagnetic", "kind_of_order_is_decided_in_this_method": false, "net_moment_μB_per_formula_unit": 8.0, "magnetisation_T": 0.11, "site_moments_μB": {"Gd1": -6.89, "Gd2": [7.03, -6.92]}, "list_of_orders": [{"order": "the ground state's order (spins opposed in 2/3 of the Gd2–Gd2 pairs at 3.94 Å, 2/3 at 4.01 Å and 2/3 of the Gd1–Gd2 pairs at 4.73 Å)", "energy_meV_per_magnetic_atom": -4.5}, {"order": "spins opposed in 2/3 of the Gd2–Gd2 pairs at 3.94 Å, 2/3 at 4.01 Å and all of the Gd1–Gd2 pairs at 4.73 Å", "energy_meV_per_magnetic_atom": -4.3}, {"order": "spins opposed in 1/3 of the Gd2–Gd2 pairs at 3.94 Å, 1/3 at 4.01 Å and 5/6 of the Gd1–Gd2 pairs at 4.73 Å", "energy_meV_per_magnetic_atom": -4.1}, {"order": "parallel spins", "energy_meV_per_magnetic_atom": 0}, {"order": "spins opposed in all of the Gd2–Gd2 pairs at 3.94 Å, none at 4.01 Å and half of the Gd1–Gd2 pairs at 4.73 Å", "energy_meV_per_magnetic_atom": 2.1}]}, "ground_state": {"method": "r²SCAN+rVV10", "program": "dft", "energy_above_hull_meV_per_atom": 12}, "notes_on_the_results": {"notes": ["By their coarse meshes of k-points, the list's energies can be several meV off.", "The magnetic order is undecided, since the lowest states are too close to rank with confidence. One of them has opposed spins and no net moment, and the values are for another. Spins are opposed in 2/3 of the Gd2–Gd2 pairs at 3.94 Å and in 2/3 at 4.01 Å.", "This is the lowest state found from 23 collinear starts. The list's distances and energies, per Gd, are from rougher runs with fewer k-points, on the structure to which parallel spins first relaxed. With the two compared states relaxed and with the full k-points, this state lies 4.8 meV per Gd below parallel spins. The list leaves out further states, from −3.4 up.", "Parallel spins gain 4.3 meV per Gd when they are relaxed from this order's own structure. The comparison of the orders is with that state, on a finer k-mesh than the other final runs', on whose own mesh it lies 4.8 meV per Gd above this one.", "In its magnetic order, a distortion strains the crystal by up to 0.3% and shifts atoms by up to 0.05 Å, which is averaged out in the structure that is given. Before that averaging, 1/3 of Gd2 has 5 Cl at 2.67 to 2.75 Å, 1/3 has 5 Cl (1 at 2.71, 2 at 2.72 and 2 at 2.77 Å) and 1/3 has 5 Cl (1 at 2.68, 2 at 2.74 and 2 at 2.76 Å).", "In r²SCAN+rVV10, a gap as narrow as this crystal's is often half the real one, or less."]}}